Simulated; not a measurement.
{"material": "R-3 CrBr₃(0001) on P6₃/mmc BN(0001)", "family": "junctions of semiconductors and insulators", "design": {"substrate": "BN", "film": "CrBr3", "fit": 1}, "method": "One abrupt interface between two stoichiometric slabs in vacuum, at 0 K, with the film strained to the substrate. Indices are on the axes of each space group's standard setting. Each crystal was relaxed beforehand in r²SCAN+rVV10 in VASP. The learned potential PET-MAD ranked its faces and endings, and with D3 chose the arrangement, and but for magnetic metals and some other magnets set the film's thinning and inner displacements and each slab's far face, which DFT holds as they are. r²SCAN+rVV10 in our DFT code (PAW, 480 eV, dipole correction) relaxed up to 6 Å on each side of the interface, and the same atoms of each slab alone, for up to three pairs of endings. The values are those of the pair with the highest work of separation less the cost of its two cuts, which is the potential's less what the bare slabs gain in DFT. Band edges are those of the unstrained bulk crystals in HSE06, plus any spin–orbit shift from r²SCAN in VASP, lined up by the atoms' potentials in each slab's middle, and followed to the interface along any field there.", "check_against_measurements": {"summary": "The valence offsets were compared with published measurements on 103 pairs, whatever face was measured, and the conduction offsets on 40, many of them derived from measured gaps. They were 0.91 and 0.93 eV off (root mean square). Half of the valence offsets were within 0.38 eV, but 19 missed by over 1 eV, and the worst by 3.9 eV. Sorted afterwards, those with a face that is said to be made neutral by a partly filled plane, or with a warning of a field, did no better than predicting no change, and those with a gap of over 6 eV were about 1.2 eV off. The work and the dipole are unchecked. About a fifth of the library was added after this comparison: most of its magnets, ordered alloys and semimetals, every crystal of over 24 atoms, and those with Pr, Nd or a noble gas.", "properties": {"valence offset": {"bar": "missed, with a mean error in a change of 0.92 eV, against a bar of 0.35 and 1.76 for predicting no change", "least_change_taken_as_resolved": "0.95 eV"}, "conduction offset": {"bar": "missed, with a mean error in a change of 0.70 eV, against a bar of 0.35 and 1.42 for predicting no change", "least_change_taken_as_resolved": "0.95 eV"}}}, "known_limit": "Our DFT code often warns that a k-mesh, which is shifted off Γ, lacks the crystal's symmetry. For 107 bulk crystals with that warning, the HSE06 gaps were within 0.1 eV of VASP's. Its effect on the slabs is untested.", "warnings": ["HSE06 can miss a magnet's gap by over 1 eV. It makes those of iron(III)'s and chromium(III)'s oxides too wide, and those of manganese(II)'s compounds too narrow.", "Nothing tests how far the two crystals would react in time, or whether this interface could be grown. Other faces, endings or oxygen contents can give very different values."], "substrate": {"formula": "BN", "space_group": "P6_3/mmc", "lattice_lengths_A": [2.502, 2.502, 6.471], "face": "(0001)", "cells_in_the_ending": 1, "outer_planes_before_relaxing": "BN, BN at 3.2 Å", "on_the_relaxed_bare_face": "each element's outermost atom lies at a depth of 0.0 Å for B and 0.0 Å for N", "hse06_gap_eV": 5.52, "r2scan_rvv10_gap_without_spin_orbit_coupling_eV": 4.72, "spin_orbit_coupling_included": false, "bare_ionisation_energy_eV": 6.59, "bare_electron_affinity_eV": 1.07}, "film": {"formula": "CrBr3", "space_group": "R-3", "lattice_lengths_A": [6.324, 6.324, 18.365], "face": "(0001)", "cells_in_the_ending": 1, "outer_planes_before_relaxing": "Br₃, Cr₂ at 1.4 Å, Br₃ at 2.9 Å", "on_the_relaxed_bare_face": "each element's outermost atom lies at a depth of 0.0 Å for Br and 1.4 Å for Cr", "note": "The lattice lengths are the unstrained crystal's, and the bare levels the strained film's.", "hse06_gap_eV": 3.0, "r2scan_rvv10_gap_without_spin_orbit_coupling_eV": 2.02, "spin_orbit_coupling_included": true, "bare_ionisation_energy_eV": 7.54, "bare_electron_affinity_eV": 4.54}, "fit": "1 cell of CrBr₃(0001) on 7 of BN(0001), with [11-20] along [5-4-10], in 38.0 Å² and 108 atoms; the film is strained by +4.7% and +4.7% in the plane and −5.1% along its normal", "values": {"valence_offset_eV": -0.79, "conduction_offset_eV": -3.3, "work_of_separation_J_per_m2": 0.27, "shortest_distance_across_A": 3.46, "interface_dipole_eV": 0.17, "alignment": "staggered (type II), with the lower conduction edge in CrBr₃ and the higher valence edge in BN"}, "standard_errors": {}, "definitions": {"valence_offset_eV": "The film's valence edge less the substrate's.", "conduction_offset_eV": "The film's conduction edge less the substrate's.", "work_of_separation_J_per_m2": "The energy to part the interface into two relaxed slabs, with the film still strained.", "shortest_distance_across_A": "The shortest distance between an atom of the substrate and one of the film.", "interface_dipole_eV": "How far joining raises the film's levels against the substrate's, from where a common vacuum level puts them."}, "search": ["the learned potential PET-MAD, with D3's dispersion, relaxed 32 placings, and has a work of separation of 0.30 J/m² for this one", "BN ends, before relaxing and in one cell of its face, in BN, BN at 3.2 Å", "CrBr₃ ends, before relaxing and in one cell of its face, in Br₃, Cr₂ at 1.4 Å, Br₃ at 2.9 Å", "the potential has no spin, and was given Al in place of Cr", "in the search, magnetic CrBr₃ kept its bulk's structure throughout"], "other_endings": [], "bonding": "shortest distance across 3.46 Å (Br–N, the film's atom first); contacts within 1.17 times their covalent radii and 0.7 Å of both atoms' shortest: none", "magnetism": ["bulk CrBr₃ is ferromagnetic, with 3.0 µB on Cr and 3.0 µB for each formula unit, which came lowest from 8 collinear starts in VASP's r²SCAN before it was relaxed, though another nearly ties with it; longer and non-collinear orders weren't tried, and the real crystal's may differ", "in our DFT code's spheres, which differ from VASP's, its magnetic atoms nearest the interface have 2.9 µB on Cr, against 2.9 µB on Cr at the bare face; inside the slab they have 2.9 µB on Cr", "CrBr₃'s spin–orbit shifts are for one arbitrary direction of its spins", "with spins started as in the bulk, the joined cell has 18.0 µB, and its parts 18.0"], "moments_of_the_structures_atoms_bohr_magnetons": [-0.0, 0.0, -0.0, 0.0, -0.0, 0.0, -0.0, -0.0, 0.0, -0.0, 0.0, -0.0, -0.0, -0.0, -0.0, 0.0, 0.0, -0.0, -0.0, -0.0, 0.0, -0.0, 0.0, -0.0, 0.0, 0.0, -0.0, -0.0, 0.0, -0.0, -0.0, 0.0, 0.0, -0.0, -0.0, -0.0, -0.0, 0.0, -0.0, -0.0, 0.0, -0.0, 0.0, -0.0, 0.0, -0.0, 0.0, -0.0, -0.0, -0.0, -0.0, 0.0, -0.0, -0.0, 0.0, -0.0, 0.0, -0.0, 0.0, -0.0, -0.0, 0.0, 0.0, -0.0, -0.0, 0.0, 0.0, -0.0, 0.0, -0.0, 0.0, -0.0, -0.0, 0.0, -0.0, 0.0, 0.0, 0.0, 0.0, -0.0, 0.0, -0.0, 0.0, -0.0, -0.05, -0.05, -0.05, 2.91, 2.91, -0.05, -0.05, -0.05, -0.05, -0.05, -0.05, 2.91, 2.91, -0.05, -0.05, -0.05, -0.05, -0.05, -0.05, 2.89, 2.9, -0.05, -0.05, -0.05], "structure": {"cell_A": [[-1.251, 6.501, 0.0], [-5.005, -4.334, 0.0], [0.0, 0.0, 48.0]], "symbols": "B N B N B N B N B N B N B N B N B N B N B N B N B N B N B N B N B N B N B N B N B N B N B N B N B N B N B N B N B N B N B N B N B N B N B N B N B N B N B N B N B N B N Br Br Br Cr Cr Br Br Br Br Br Br Cr Cr Br Br Br Br Br Br Cr Cr Br Br Br", "substrate_atoms": 84, "positions_from_the_learned_potential_A": [[-3.74, -0.72, 6.84], [-2.49, -1.44, 6.84], [-2.51, -1.45, 10.16], [-3.76, -0.73, 10.16], [-3.75, -0.72, 13.53], [-2.5, -1.44, 13.53], [-2.5, -1.44, 16.77], [-3.75, -0.72, 16.77], [-3.74, -0.73, 20.13], [-2.49, -1.45, 20.12], [-2.49, -1.47, 23.45], [-3.74, -0.75, 23.44], [-4.99, 1.44, 6.84], [-3.74, 0.72, 6.84], [-3.76, 0.71, 10.16], [-5.01, 1.44, 10.16], [-5.0, 1.44, 13.53], [-3.75, 0.72, 13.53], [-3.75, 0.72, 16.77], [-5.0, 1.44, 16.77], [-4.99, 1.44, 20.13], [-3.74, 0.71, 20.12], [-3.74, 0.7, 23.46], [-4.99, 1.42, 23.46], [-2.49, 1.44, 6.84], [-1.23, 0.72, 6.84], [-1.26, 0.71, 10.16], [-2.51, 1.44, 10.16], [-2.5, 1.44, 13.53], [-1.25, 0.72, 13.53], [-1.25, 0.72, 16.77], [-2.5, 1.44, 16.77], [-2.49, 1.44, 20.13], [-1.24, 0.71, 20.12], [-1.24, 0.7, 23.46], [-2.49, 1.42, 23.47], [-3.74, 3.61, 6.84], [-2.49, 2.89, 6.84], [-2.51, 2.88, 10.16], [-3.76, 3.6, 10.16], [-3.75, 3.61, 13.53], [-2.5, 2.89, 13.53], [-2.5, 2.89, 16.77], [-3.75, 3.61, 16.77], [-3.74, 3.6, 20.13], [-2.49, 2.88, 20.12], [-2.49, 2.87, 23.46], [-3.74, 3.59, 23.43], [-4.99, -2.89, 6.84], [-4.99, 2.89, 6.84], [-5.01, 2.88, 10.16], [-5.01, -2.9, 10.16], [-5.0, -2.89, 13.53], [-5.0, 2.89, 13.53], [-5.0, 2.89, 16.77], [-5.0, -2.89, 16.77], [-4.99, -2.9, 20.13], [-4.99, 2.88, 20.12], [-4.99, 2.87, 23.45], [-4.99, -2.91, 23.44], [-1.23, 3.61, 6.84], [-4.99, -1.44, 6.84], [-5.01, -1.45, 10.16], [-1.26, 3.6, 10.16], [-1.25, 3.61, 13.53], [-5.0, -1.44, 13.53], [-5.0, -1.44, 16.77], [-1.25, 3.61, 16.77], [-1.24, 3.6, 20.13], [-4.99, -1.45, 20.12], [-4.99, -1.47, 23.45], [-1.24, 3.59, 23.46], [-1.23, -0.72, 6.84], [-1.23, 5.06, 6.84], [-1.26, 5.05, 10.16], [-1.26, -0.73, 10.16], [-1.25, -0.72, 13.53], [-1.25, 5.06, 13.53], [-1.25, 5.06, 16.77], [-1.25, -0.72, 16.77], [-1.24, -0.73, 20.13], [-1.24, 5.05, 20.13], [-1.24, 5.03, 23.47], [-1.24, -0.74, 23.46], [-4.59, 2.19, 41.16], [-2.29, -0.73, 41.16], [-0.91, 2.72, 41.16], [-3.85, -2.22, 39.8], [-2.6, 1.39, 39.8], [-3.11, 3.48, 38.44], [-4.15, -0.1, 38.44], [-0.53, 0.79, 38.44], [-2.09, -0.7, 35.36], [-1.04, 2.88, 35.36], [-4.67, 2.0, 35.36], [-2.6, 1.39, 34.0], [-1.35, 5.0, 33.99], [-0.61, 0.59, 32.63], [-2.9, 3.52, 32.63], [-4.28, 0.07, 32.63], [-0.84, 2.91, 29.55], [-4.8, 2.16, 29.55], [-2.16, -0.89, 29.55], [-1.35, 5.0, 28.19], [-3.85, -2.22, 28.18], [-4.36, -0.13, 26.83], [-0.4, 0.63, 26.83], [-3.03, 3.68, 26.83]], "relaxed_positions_A": [[-3.74, -0.72, 6.84], [-2.49, -1.44, 6.84], [-2.51, -1.45, 10.16], [-3.76, -0.73, 10.16], [-3.75, -0.72, 13.53], [-2.5, -1.44, 13.53], [-2.5, -1.44, 16.77], [-3.75, -0.72, 16.77], [-3.74, -0.73, 20.12], [-2.49, -1.45, 20.12], [-2.49, -1.47, 23.43], [-3.74, -0.75, 23.43], [-4.99, 1.44, 6.84], [-3.74, 0.72, 6.84], [-3.76, 0.71, 10.16], [-5.01, 1.44, 10.16], [-5.0, 1.44, 13.53], [-3.75, 0.72, 13.53], [-3.75, 0.72, 16.77], [-5.0, 1.44, 16.77], [-4.99, 1.44, 20.12], [-3.74, 0.71, 20.12], [-3.74, 0.7, 23.44], [-4.99, 1.42, 23.45], [-2.49, 1.44, 6.84], [-1.23, 0.72, 6.84], [-1.26, 0.71, 10.16], [-2.51, 1.44, 10.16], [-2.5, 1.44, 13.53], [-1.25, 0.72, 13.53], [-1.25, 0.72, 16.77], [-2.5, 1.44, 16.77], [-2.49, 1.44, 20.12], [-1.24, 0.71, 20.12], [-1.24, 0.7, 23.44], [-2.49, 1.42, 23.45], [-3.74, 3.61, 6.84], [-2.49, 2.89, 6.84], [-2.51, 2.88, 10.16], [-3.76, 3.6, 10.16], [-3.75, 3.61, 13.53], [-2.5, 2.89, 13.53], [-2.5, 2.89, 16.77], [-3.75, 3.61, 16.77], [-3.74, 3.6, 20.12], [-2.49, 2.88, 20.12], [-2.49, 2.87, 23.44], [-3.74, 3.59, 23.42], [-4.99, -2.89, 6.84], [-4.99, 2.89, 6.84], [-5.01, 2.88, 10.16], [-5.01, -2.9, 10.16], [-5.0, -2.89, 13.53], [-5.0, 2.89, 13.53], [-5.0, 2.89, 16.77], [-5.0, -2.89, 16.77], [-4.99, -2.9, 20.12], [-4.99, 2.88, 20.12], [-4.99, 2.87, 23.43], [-4.99, -2.91, 23.43], [-1.23, 3.61, 6.84], [-4.99, -1.44, 6.84], [-5.01, -1.45, 10.16], [-1.26, 3.6, 10.16], [-1.25, 3.61, 13.53], [-5.0, -1.44, 13.53], [-5.0, -1.44, 16.77], [-1.25, 3.61, 16.77], [-1.24, 3.6, 20.12], [-4.99, -1.45, 20.12], [-4.99, -1.47, 23.43], [-1.24, 3.59, 23.45], [-1.23, -0.72, 6.84], [-1.23, 5.06, 6.84], [-1.26, 5.05, 10.16], [-1.26, -0.73, 10.16], [-1.25, -0.72, 13.53], [-1.25, 5.06, 13.53], [-1.25, 5.06, 16.77], [-1.25, -0.72, 16.77], [-1.24, -0.73, 20.12], [-1.24, 5.05, 20.12], [-1.24, 5.03, 23.45], [-1.24, -0.74, 23.45], [-4.59, 2.19, 41.23], [-2.29, -0.73, 41.23], [-0.91, 2.72, 41.23], [-3.85, -2.22, 39.88], [-2.6, 1.39, 39.87], [-3.11, 3.48, 38.51], [-4.15, -0.1, 38.51], [-0.53, 0.79, 38.51], [-2.09, -0.7, 35.43], [-1.04, 2.88, 35.43], [-4.67, 2.0, 35.43], [-2.6, 1.39, 34.07], [-1.35, 5.0, 34.06], [-0.61, 0.59, 32.7], [-2.9, 3.52, 32.7], [-4.28, 0.07, 32.7], [-0.79, 2.95, 29.57], [-4.84, 2.18, 29.57], [-2.16, -0.94, 29.57], [-1.35, 5.01, 28.2], [-3.85, -2.22, 28.18], [-4.42, -0.17, 26.79], [-0.33, 0.6, 26.8], [-3.04, 3.75, 26.8]], "largest_force_eV_per_A": 0.047}, "run_times": ["structure search with the learned potential PET-MAD and D3 (108 atoms): 291 s on 16 vCPUs (AMD EPYC).", "r²SCAN+rVV10 potentials and edges of a bulk crystal in our DFT code, 2 runs (4 to 8 atoms): 3 to 20 s each on 16 vCPUs (AMD EPYC, Intel Xeon).", "HSE06 band edges of a bulk crystal in our DFT code, 2 runs (4 to 8 atoms): 4 to 19 s each on 16 vCPUs (AMD EPYC).", "r²SCAN+rVV10 relaxation of a slab in our DFT code, 3 runs (24 to 108 atoms): 34 to 357 s each on 16 vCPUs (AMD EPYC, Intel Xeon).", "r²SCAN+rVV10 single point of a slab in our DFT code, 3 runs (24 to 108 atoms): 25 to 114 s each on 16 vCPUs (AMD EPYC, Intel Xeon)."]}